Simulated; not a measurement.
{"reaction": "MoOCl3 + SiF2 → MoO(SiClF2)Cl2", "what": "Insertion in the gas: SiF2 inserts into the Mo–Cl bond.", "about": "One reaction of two uncharged molecules in the gas. The first is a precursor for atomic layer or chemical vapour deposition, a fragment of one or the product of its earlier exchanges, and the other a co-reactant, etchant, by-product or radical that it may meet. Such reactions run where doses overlap, and are only analogues of those on a surface. The reaction was listed by rule, so the same pair may react faster in another way, and its molecules may never have been made. Each is taken as a monomer, though some, such as BH3 and many of Al's, dimerise. Formulas show which atoms are joined, and no multiple bonds.", "method": {"program": "PySCF 2.15.1, in Gaussian basis sets with density fitting. Elements beyond Kr have scalar-relativistic core potentials, and lighter ones no relativity.", "search": "The learned potential OrbMol-v2 searched each molecule's shapes, conformers and spins. It sought the path from random guesses with the bonds half made, and by drawing the free molecules together, and followed each saddle down on both sides. Isomers of one complex are taken to interconvert freely.", "structures": "The lowest few forms of each molecule and the lowest path's saddles were relaxed in ωB97X-D3(BJ), in def2-TZVP with def2-SVP on C and H. So were that path's intermediates, and the reactants' complex and the deepest one where the potential binds them by over 34 kJ/mol, in one whole spin. That functional also gave the harmonic vibrations (by finite differences), the dipoles, the Mayer bond orders and the Hirshfeld charges, whose free atoms are spherical, spin-restricted Hartree–Fock ones.", "energies": "Single points on those structures in def2-TZVPD, with no counterpoise correction. ωB97M-V is the main method, and each molecule has the spin that is lowest in it. Open shells are unrestricted, and so is a singlet saddle, pair's complex or molecule with a partly filled d shell, where ωB97X-D3(BJ) finds that lower. Those states were tested for stability only in that functional, from which the others start. The d⁰ molecules of Cr, Ru and Os were tested too, unless a doubt says otherwise, but are taken as open shells only where all four functionals prefer that by 8 kJ/mol or more, since exact exchange favours it. Other singlet molecules are restricted and untested. r²SCAN has no exact exchange, and usually puts barriers too low. Spin–orbit coupling is left out, but for the levels of free O, OH and halogen atoms, which are from separate first-order PBE0 runs in our DFT code.", "CCSD(T)": "On restricted Hartree–Fock orbitals with a frozen core, in def2-TZVPP, plus MP2's change on going to def2-QZVPP. It isn't extrapolated to a complete basis. Transition metals' outer s and p shells, and the d shells of Ga to Br and In to I, are correlated in these valence bases with no counterpoise correction, which overbinds their saddles and complexes (by up to 26 kJ/mol, or 39%, in a few tests in MP2).", "thermal_terms": "Ideal gases at 1 bar, of rigid rotors with unscaled harmonic vibrations, each in one conformer. The entropy of modes under about 100 cm⁻¹ is damped by Grimme's formula. All the methods share these terms.", "rates": "Transition-state theory from the free reactants over each saddle, with Eckart's tunnelling. That is in series with their meeting, as hard spheres 5 Å across, and with the products' parting, by detailed balance with such a meeting (or for a single product, with its falling apart at kT/h). They're forward rates, in the limit of high pressure, with any complex in a steady state. An error of 10 kJ/mol changes one eightfold at 300 °C. The shared entropies' error can be tenfold too, and isn't in the spread."}, "known_errors": ["Against measurements on small molecules, ωB97M-V missed three of our five marks. Its reaction enthalpies are off by 7 kJ/mol on average (8%) in 27 cases with no transition metal, which passed, and by 20 (24%) in 14 with one, which missed. Its 16 rates of abstraction are off threefold on average, which passed. Its 12 other rates are off twentyfold, and their changes between like cases by 106%, which missed. The worst are its only two of transition metals: Ti(NMe2)4 with NH3 is ten million times too slow, for no known reason, and Fe(CO)4 with H2, which changes spin, 20,000 times too fast. Its 20 activation energies are off by 7 kJ/mol (42%), which missed. In that order CCSD(T), which lacks that Ti case, is off by 6%, 16%, elevenfold, eightfold and 21%. Four more cases have no calculated rate. Nearly all the rates are of silanes and germanes, and none is of Mo, W, Ru, Rh or Ir, nor of an exchange between centres, a silylation, an addition to an oxo or a transfer of O.", "In 47 random cases with a rate, most of them small, a separate search from other random starts gave one over ten times higher in 1 (2%), by 300,000 times, and over ten times lower in 2.", "DFT refines only the potential's lowest saddle for a stage, unless that fails. "], "molecules": {"MoOCl3": {"spin": "doublet", "reacting_bonds": ["Mo–Cl 2.24 Å, order 1.09"], "charges_e": ["Mo +0.76"], "dipole_D": 0.93, "symmetry_number": 1}, "SiF2": {"spin": "singlet", "dipole_D": 1.09, "symmetry_number": 2}, "MoO(SiClF2)Cl2": {"spin": "doublet", "reacting_bonds": ["Mo–Si 2.47 Å, order 0.97", "Si–Cl 2.02 Å, order 1.22"], "charges_e": ["Mo +0.65", "Si +0.35"], "dipole_D": 2.0, "symmetry_number": 1}}, "the_parted_bond_in_the_product": "Mo–Cl 3.69 Å, order 0.05", "reaction_enthalpy_at_298_K_kJ_mol": {"ωB97M-V": -158.5, "PW6B95-D3(BJ)": -161.1, "PBE0-D3(BJ)": -175.6, "r²SCAN-D4": -175.9, "CCSD(T)": -167.2, "range": "17.4 kJ/mol, 10% of their mean size", "signs": "agree"}, "of_which_zero_point_kJ_mol": 8.1, "reaction_entropy_at_298_K_J_mol_K": -177.1, "ωB97M-V_reaction_free_energy_at_1_bar_kJ_mol": {"100 °C": -91.7, "200 °C": -73.1, "300 °C": -54.7, "400 °C": -36.3}, "paths": [{"whole_spin": "doublet", "tries": 192, "path": "The lowest found. A lower one may exist.", "stages": [{"no_barrier": "On the potential the free reactants can fall together into an intermediate with both the old and the new bonds with no barrier. ωB97X-D3(BJ) single points at 20 places on that approach, from -5 to -155 kJ/mol over those molecules in their lowest spins, show none over 4 kJ/mol, though one between two of them wouldn't show, and that functional and basis tend to bind more than ωB97M-V does."}, {"saddle_between": "an intermediate with both the old and the new bonds and the product, by descents in DFT", "imaginary_mode_cm-1": "103i", "enthalpy_over_the_free_reactants_at_298_K_kJ_mol": {"ωB97M-V": -105.5, "PW6B95-D3(BJ)": -112.9, "PBE0-D3(BJ)": -124.6, "r²SCAN-D4": -126.1, "CCSD(T)": -112.8, "range": "20.6 kJ/mol, 18% of their mean size", "signs": "agree"}, "of_which_zero_point_kJ_mol": 7.2, "entropy_at_298_K_J_mol_K": -185.2, "parting": ["Mo–Cl 2.78 Å, order 0.35"], "forming": ["Mo–Si 2.45 Å, order 0.96", "Si–Cl 2.10 Å, order 0.98"], "charge_on_the_first_reactants_atoms_e": -0.06, "spin_on_them": 0.98, "structure_Å": "Mo 0.00 0.00 0.00; Cl -2.19 1.10 1.31; Cl 1.27 1.44 1.23; Cl 1.28 -1.86 0.00; O -0.42 0.27 -1.56; F -3.31 -1.36 -0.05; Si -2.08 -0.96 0.86; F -2.22 -1.77 2.21"}], "lowest_complexes_found": [{"what": "an intermediate with both the old and the new bonds", "enthalpy_over_the_free_reactants_at_298_K_kJ_mol": {"ωB97M-V": -103.1, "PW6B95-D3(BJ)": -110.6, "PBE0-D3(BJ)": -122.2, "r²SCAN-D4": -123.1, "range": "20.0 kJ/mol, 17% of their mean size", "signs": "agree"}, "entropy_at_298_K_J_mol_K": -174.5, "parting": ["Mo–Cl 2.60 Å, order 0.46"], "forming": ["Mo–Si 2.45 Å, order 0.94", "Si–Cl 2.14 Å, order 0.89"], "charge_on_the_first_reactants_atoms_e": -0.07, "spin_on_them": 0.97}, {"what": "the reactants' complex", "enthalpy_over_the_free_reactants_at_298_K_kJ_mol": {"ωB97M-V": -50.8, "PW6B95-D3(BJ)": -48.7, "PBE0-D3(BJ)": -48.7, "r²SCAN-D4": -50.2, "range": "2.1 kJ/mol, 4% of their mean size", "signs": "agree"}, "entropy_at_298_K_J_mol_K": -176.7, "parting": ["Mo–Cl 2.39 Å, order 0.71"], "forming": ["Mo–Si 3.29 Å, order 0.05", "Si–Cl 2.48 Å, order 0.49"], "other_bonds_between_the_two": ["Mo–F 2.14 Å, order 0.29"], "charge_on_the_first_reactants_atoms_e": 0.04, "spin_on_them": 0.98}]}], "rates": {"°C": [100, 200, 300, 400], "log10_rate_constant_cm3_per_molecule_and_s": {"ωB97M-V": [-9.5, -9.5, -9.4, -9.4], "PW6B95-D3(BJ)": [-9.5, -9.5, -9.4, -9.4], "PBE0-D3(BJ)": [-9.5, -9.5, -9.4, -9.4], "r²SCAN-D4": [-9.5, -9.5, -9.4, -9.4], "CCSD(T)": [-9.5, -9.5, -9.4, -9.4], "range": [0.0, 0.0, 0.0, 0.0]}, "ωB97M-V_log10_chance_per_collision": [0.0, 0.0, 0.0, 0.0], "ωB97M-V_limited_at_300_°C_by": "the reactants' meeting, so this is only a ceiling, and the need to line up can make the real rate far lower", "ωB97M-V_tunnelling_factor_at_the_highest_saddle": [1.0, 1.0, 1.0, 1.0]}, "doubts": ["A single product has to lose its energy in collisions, so at a reactor's low pressure the rate can be far lower, or the product may fall apart in another way.", "Some of these results are doubtful; see the notes after them."], "notes_on_the_results": {"doubts": ["Its highest saddle lies below the free reactants in electronic energy, where transition-state theory overstates the rate."]}, "run_times": ["search over shapes, conformers and spins, with the learned potential OrbMol-v2, 3 runs (3 to 8 atoms): 10 to 22 s each on 4 vCPUs (AMD EPYC, Intel Xeon).", "ωB97X-D3(BJ) relaxations and vibrations, and single points in four functionals, in PySCF, 2 runs (5 to 8 atoms): 859 to 4,970 s each on 16 vCPUs (AMD EPYC).", "ωB97X-D3(BJ) relaxations and vibrations, and single points in four functionals, in PySCF (3 atoms): 40 s on 4 vCPUs (AMD EPYC).", "search for a reaction's path, with the learned potential OrbMol-v2, 2 runs (8 atoms): 98 to 166 s each on 16 vCPUs (Intel Xeon).", "ωB97X-D3(BJ) single points along a path, in PySCF (8 atoms): 2,291 s on 8 vCPUs (AMD EPYC).", "ωB97X-D3(BJ) saddle search and vibrations, and single points in four functionals, in PySCF (8 atoms): 3,577 s on 8 vCPUs (AMD EPYC).", "ωB97X-D3(BJ) relaxation of a complex, its vibrations, and single points in four functionals, in PySCF, 2 runs (8 atoms): 1,236 to 1,274 s each on 8 vCPUs (AMD EPYC).", "CCSD(T) in a triple-zeta basis, and MP2 in that and a quadruple-zeta one, in PySCF, 2 runs (8 atoms): 4,890 to 9,869 s each on 32 vCPUs (AMD EPYC).", "CCSD(T) in a triple-zeta basis, and MP2 in that and a quadruple-zeta one, in PySCF (5 atoms): 1,049 s on 16 vCPUs (AMD EPYC).", "CCSD(T) in a triple-zeta basis, and MP2 in that and a quadruple-zeta one, in PySCF (3 atoms): 43 s on 4 vCPUs (AMD EPYC)."]}